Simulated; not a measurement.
{"material": "Fm-3m NdSe(100) on P-3m1 Ag₂BaS₂(10-11)", "family": "metals on semiconductors and insulators", "design": {"substrate": "Ag2BaS2", "film": "NdSe", "fit": 1}, "method": "One abrupt interface between two stoichiometric slabs in vacuum, at 0 K, with the film strained to the substrate. Indices are on the axes of each space group's standard setting. Each crystal was relaxed beforehand in r²SCAN+rVV10 in VASP. The learned potential PET-MAD ranked its faces and endings, and with D3 chose the arrangement, and but for magnetic metals and some other magnets set the film's thinning and inner displacements and each slab's far face, which DFT holds as they are. r²SCAN+rVV10 in our DFT code (PAW, 480 eV, dipole correction) relaxed up to 6 Å on each side of the interface, and the same atoms of each slab alone, for up to three pairs of endings. The values are those of the pair with the highest work of separation less the cost of its two cuts, which is the potential's less what the bare slabs gain in DFT. Band edges are those of the unstrained bulk crystals in HSE06, plus any spin–orbit shift from r²SCAN in VASP, lined up by the atoms' potentials in each slab's middle, and followed to the interface along any field there.", "check_against_measurements": {"summary": "The barriers were compared with published measurements on 249 pairs, whatever face was measured and with a pair's two barriers related by its measured gap, and were 0.45 eV off for electrons and 0.53 for holes (root mean square), with the largest misses on wide gaps. Their differences between two substrates under one metal beat predicting none, though for electrons only narrowly without the gaps of over 5 eV, but those between two metals on one substrate didn't: they were 0.44 eV off against 0.38, though 70% of those measured at 0.2 eV or more had the right sign. The works were compared with those of 62 pairs, mostly from liquid drops on ceramics or glass and then raised by 28% (the median by which the solid metals' calculated surface energies exceed their liquids' measured surface tensions), and were 0.76 J/m² too high on average, most of all on nitrides, SiC and diamond, and their differences were worse than predicting none (1.04 against 0.54 J/m²). The dipole is unchecked. Where two metals' barriers were calculated to differ by 0.65 eV or more, the measured difference was typically a third of that, so a ranking of metals is the calculation's, and may not hold in real contacts. The 25 electron barriers that were calculated at 0.6 eV or less, with 1.5 eV or more for holes, were 0.5 eV too low on average. About a fifth of the library was added after this comparison: most of its magnets, ordered alloys and semimetals, every crystal of over 24 atoms, and those with Pr, Nd or a noble gas. Eleven electron barriers with those metals, seven of them Cr's, were then 0.77 eV off, or 0.43 without Cr on BN, which was 2.2 eV too low. Three more were stopped unfinished.", "properties": {"electron barrier": {"bar": "missed, with an error in a change of substrate of 0.63 eV, against a bar of 0.40 and 1.31 for predicting no change", "least_change_taken_as_resolved": "0.65 eV"}, "hole barrier": {"bar": "missed, with an error in a change of substrate of 0.80 eV, against a bar of 0.40 and 1.71 for predicting no change", "least_change_taken_as_resolved": "0.8 eV"}}, "failed": {"a barrier's change between two metals on one substrate": "an error of 0.44 eV, against a bar of 0.40 and 0.38 for predicting no change", "work of separation": "an error in a change of 1.04 J/m², against a bar of 0.45 and 0.54 for predicting no change"}}, "warnings": ["The 4f electrons of Nd are held in the core, as for a trivalent atom, by pslibrary's PAW files with an added f projector that was set by agreement with VASP.", "Nothing tests how far the two crystals would react in time, or whether this interface could be grown. Other faces, endings or oxygen contents can give very different values."], "caution": "Some of these results are doubtful; see the notes after them.", "substrate": {"formula": "Ag2BaS2", "space_group": "P-3m1", "lattice_lengths_A": [4.353, 4.353, 7.203], "face": "(10-11)", "cells_in_the_ending": 1, "outer_planes_before_relaxing": "Ag, BaS at 0.8 Å, S at 1.2 Å, Ag at 1.9 Å", "on_the_relaxed_bare_face": "each element's outermost atom lies at a depth of 0.0 Å for S, 0.2 Å for Ag and 0.3 Å for Ba", "hse06_gap_eV": 1.99, "r2scan_rvv10_gap_without_spin_orbit_coupling_eV": 1.36, "spin_orbit_coupling_included": true, "bare_ionisation_energy_eV": 4.83, "bare_electron_affinity_eV": 2.84}, "film": {"formula": "NdSe", "space_group": "Fm-3m", "lattice_lengths_A": [5.956, 5.956, 5.956], "face": "(100)", "cells_in_the_ending": 1, "outer_planes_before_relaxing": "NdSe, NdSe at 3.0 Å", "on_the_relaxed_bare_face": "each element's outermost atom lies at a depth of 0.0 Å for Se and 0.4 Å for Nd", "note": "The lattice lengths are the unstrained crystal's, and the bare levels the strained film's.", "bare_work_function_eV": 2.55}, "fit": "4 cells of NdSe(100) on 2 of Ag₂BaS₂(10-11), with [011] along [1-210], in 70.8 Å² and 102 atoms; the film is strained by +3.4% and −3.5% in the plane and +0.2% along its normal", "values": {"electron_barrier_eV": -0.22, "hole_barrier_eV": 2.21, "work_of_separation_J_per_m2": 0.88, "shortest_distance_across_A": 2.77, "interface_dipole_eV": -0.07}, "standard_errors": {"electron_barrier_eV": 0.22, "hole_barrier_eV": 0.22, "interface_dipole_eV": 0.22}, "definitions": {"electron_barrier_eV": "The substrate's conduction edge less the Fermi level.", "hole_barrier_eV": "The Fermi level less the substrate's valence edge.", "work_of_separation_J_per_m2": "The energy to part the interface into two relaxed slabs, with the film still strained.", "shortest_distance_across_A": "The shortest distance between an atom of the substrate and one of the film.", "interface_dipole_eV": "How far joining raises the film's levels against the substrate's, from where a common vacuum level puts them.", "standard_errors": "Rough allowances for tied endings, a field in a slab, charge in r²SCAN's bands or a semimetal's gap on the k-mesh. They aren't statistical, and leave out the method's own error."}, "search": ["the learned potential PET-MAD, with D3's dispersion, relaxed 32 placings, and has a work of separation of 0.93 J/m² for this one", "Ag₂BaS₂ ends, before relaxing and in one cell of its face, in Ag, BaS at 0.8 Å, S at 1.2 Å, Ag at 1.9 Å", "NdSe ends, before relaxing and in one cell of its face, in NdSe, NdSe at 3.0 Å", "the potential has no spin, and was given La in place of Nd"], "other_endings": [], "bonding": "shortest distance across 2.77 Å (Se–Ag, the film's atom first); contacts within 1.17 times their covalent radii and 0.7 Å of both atoms' shortest: Se–Ag 2.8 per nm² at 2.77 Å, Nd–S 5.7 per nm² at 3.01–3.06 Å, Se–Ba 2.8 per nm² at 3.20 Å", "structure": {"cell_A": [[4.353, 0.0, 0.0], [0.0, 16.259, 0.0], [0.0, 0.0, 46.08]], "symbols": "Ag S Ba S Ag Ag S Ba S Ag Ag S Ba S Ag Ag S Ba S Ag Ag S Ba S Ag Ag S Ba S Ag Ag S Ba S Ag Ag S Ba S Ag Ag S Ba S Ag Ag S Ba S Ag Ag S Ba S Ag Ag S Ba S Ag Ag S Ba S Ag Ag S Ba S Ag Nd Se Nd Se Nd Se Nd Se Nd Se Nd Se Nd Se Nd Se Nd Se Nd Se Nd Se Nd Se Nd Se Nd Se Nd Se Nd Se", "substrate_atoms": 70, "positions_from_the_learned_potential_A": [[4.35, 2.37, 6.73], [2.18, 3.65, 6.54], [4.35, 5.8, 6.81], [2.17, 7.98, 7.17], [2.18, 1.09, 8.06], [2.18, 3.97, 9.15], [4.35, 5.31, 9.93], [2.17, 7.5, 10.25], [2.18, 1.63, 10.56], [0.0, 2.96, 11.22], [4.35, 5.7, 12.63], [2.18, 7.05, 13.34], [2.18, 1.14, 13.6], [4.35, 3.35, 13.85], [2.18, 4.71, 14.56], [2.18, 7.45, 15.97], [2.18, 0.67, 16.68], [0.0, 2.89, 16.94], [2.18, 5.1, 17.19], [0.0, 6.45, 17.9], [2.18, 1.07, 19.31], [0.0, 2.42, 20.02], [2.18, 4.63, 20.27], [4.35, 6.85, 20.53], [0.0, 0.07, 21.24], [4.35, 2.81, 22.65], [2.12, 4.17, 23.37], [4.28, 6.4, 23.61], [0.13, 0.47, 23.92], [2.33, 1.74, 24.51], [2.53, 4.41, 25.78], [3.86, 6.03, 27.12], [0.51, 0.06, 26.96], [2.68, 2.22, 27.3], [0.5, 3.66, 27.57], [2.18, 10.5, 6.73], [4.35, 11.78, 6.54], [2.18, 13.93, 6.81], [4.35, 16.11, 7.17], [4.35, 9.22, 8.06], [4.35, 12.1, 9.15], [2.18, 13.44, 9.93], [4.35, 15.63, 10.25], [4.35, 9.76, 10.56], [2.18, 11.09, 11.22], [2.18, 13.83, 12.63], [0.0, 15.18, 13.34], [0.0, 9.27, 13.6], [2.18, 11.48, 13.85], [0.0, 12.84, 14.56], [4.35, 15.58, 15.97], [0.0, 8.8, 16.68], [2.18, 11.02, 16.94], [4.35, 13.23, 17.19], [2.18, 14.58, 17.9], [4.35, 9.2, 19.31], [2.18, 10.55, 20.02], [-0.0, 12.76, 20.27], [2.18, 14.98, 20.53], [2.18, 8.2, 21.24], [2.18, 10.94, 22.65], [0.06, 12.31, 23.37], [2.25, 14.54, 23.61], [2.05, 8.6, 23.91], [4.21, 9.87, 24.52], [4.02, 12.56, 25.78], [2.68, 14.16, 27.12], [1.69, 8.19, 26.95], [3.87, 10.34, 27.3], [1.7, 11.78, 27.55], [1.1, 16.22, 39.22], [3.27, 1.99, 39.54], [3.28, 1.99, 36.34], [1.1, 16.22, 36.31], [1.08, 16.22, 33.29], [3.26, 1.99, 33.27], [3.2, 2.0, 30.26], [1.02, 16.22, 30.2], [1.1, 12.15, 39.22], [3.27, 14.19, 39.54], [3.28, 14.18, 36.34], [1.1, 12.15, 36.31], [1.11, 12.15, 33.34], [3.27, 14.19, 33.22], [3.21, 14.18, 30.15], [1.11, 12.17, 30.3], [1.1, 8.09, 39.22], [3.27, 10.12, 39.54], [3.28, 10.12, 36.34], [1.1, 8.09, 36.31], [1.12, 8.09, 33.3], [3.29, 10.12, 33.27], [3.35, 10.13, 30.26], [1.17, 8.09, 30.2], [1.1, 4.02, 39.22], [3.27, 6.06, 39.54], [3.28, 6.05, 36.34], [1.1, 4.02, 36.31], [1.09, 4.02, 33.34], [3.28, 6.06, 33.22], [3.34, 6.04, 30.13], [1.09, 4.04, 30.3]], "relaxed_positions_A": [[4.35, 2.37, 6.73], [2.18, 3.65, 6.54], [4.35, 5.8, 6.81], [2.17, 7.98, 7.17], [2.18, 1.09, 8.06], [2.18, 3.97, 9.15], [4.35, 5.31, 9.93], [2.17, 7.5, 10.25], [2.18, 1.63, 10.56], [0.0, 2.96, 11.22], [4.35, 5.7, 12.63], [2.18, 7.05, 13.34], [2.18, 1.14, 13.6], [4.35, 3.35, 13.85], [2.18, 4.71, 14.56], [2.18, 7.45, 15.97], [2.18, 0.67, 16.68], [0.0, 2.89, 16.94], [2.18, 5.1, 17.19], [0.0, 6.45, 17.9], [2.18, 1.07, 19.31], [0.0, 2.42, 20.02], [2.18, 4.63, 20.27], [4.35, 6.85, 20.53], [0.0, 0.07, 21.24], [4.35, 2.81, 22.65], [2.12, 4.18, 23.34], [4.28, 6.4, 23.69], [0.13, 0.47, 23.91], [2.33, 1.77, 24.51], [2.5, 4.4, 25.79], [3.85, 6.02, 27.11], [0.49, 0.07, 27.01], [2.64, 2.24, 27.28], [0.44, 3.66, 27.56], [2.18, 10.5, 6.73], [4.35, 11.78, 6.54], [2.18, 13.93, 6.81], [4.35, 16.11, 7.17], [4.35, 9.22, 8.06], [4.35, 12.1, 9.15], [2.18, 13.44, 9.93], [4.35, 15.63, 10.25], [4.35, 9.76, 10.56], [2.18, 11.09, 11.22], [2.18, 13.83, 12.63], [0.0, 15.18, 13.34], [0.0, 9.27, 13.6], [2.18, 11.48, 13.85], [0.0, 12.84, 14.56], [4.35, 15.58, 15.97], [0.0, 8.8, 16.68], [2.18, 11.02, 16.94], [4.35, 13.23, 17.19], [2.18, 14.58, 17.9], [4.35, 9.2, 19.31], [2.18, 10.55, 20.02], [0.0, 12.76, 20.27], [2.18, 14.98, 20.53], [2.18, 8.2, 21.24], [2.18, 10.94, 22.65], [0.06, 12.31, 23.34], [2.25, 14.53, 23.69], [2.05, 8.6, 23.9], [4.2, 9.9, 24.52], [4.05, 12.54, 25.79], [2.69, 14.15, 27.11], [1.7, 8.2, 27.01], [3.9, 10.37, 27.28], [1.75, 11.79, 27.55], [1.09, 16.23, 39.01], [3.27, 2.01, 39.33], [3.27, 2.0, 36.14], [1.1, 16.23, 36.1], [1.08, 16.23, 33.15], [3.26, 2.0, 33.17], [3.2, 2.01, 30.23], [1.01, 16.24, 30.16], [1.09, 12.17, 39.01], [3.27, 14.2, 39.33], [3.27, 14.2, 36.14], [1.1, 12.17, 36.1], [1.1, 12.16, 33.2], [3.27, 14.19, 33.13], [3.18, 14.21, 30.13], [1.08, 12.19, 30.22], [1.09, 8.1, 39.01], [3.27, 10.14, 39.33], [3.27, 10.13, 36.14], [1.1, 8.1, 36.1], [1.11, 8.1, 33.15], [3.28, 10.13, 33.17], [3.35, 10.14, 30.23], [1.18, 8.11, 30.16], [1.09, 4.04, 39.01], [3.27, 6.07, 39.33], [3.27, 6.07, 36.14], [1.1, 4.04, 36.1], [1.09, 4.03, 33.2], [3.28, 6.07, 33.13], [3.36, 6.08, 30.13], [1.12, 4.06, 30.22]], "largest_force_eV_per_A": 0.048}, "notes_on_the_results": {"known_limit": "Against measurements of liquid metals on crystals with a gap, this method's works of separation did worse than predicting no change. They are those of ideal, clean faces, and can be many times the measured ones, above all on diamond, SiC and nitrides. ", "warnings": ["The Fermi level has reached r²SCAN's own conduction band, whose carriers hold it back, so the barriers are less sure. The edges are read just behind the relaxed atoms.", "A negative barrier's size isn't reliable, since the edges were corrected after the charge had settled, and the k-mesh misses the band's extremum. It means that there is little or no barrier, and that the other is about the gap."]}, "run_times": ["structure search with the learned potential PET-MAD and D3 (102 atoms): 158 s on 16 vCPUs (Intel Xeon).", "r²SCAN+rVV10 potentials and edges of a bulk crystal in our DFT code (5 atoms): 6 s on 16 vCPUs (AMD EPYC).", "HSE06 band edges of a bulk crystal in our DFT code (5 atoms): 7 s on 16 vCPUs (AMD EPYC).", "r²SCAN+rVV10 relaxation of a slab in our DFT code, 3 runs (32 to 102 atoms): 40 to 449 s each on 16 vCPUs (Intel Xeon).", "r²SCAN+rVV10 single point of a slab in our DFT code, 3 runs (32 to 102 atoms): 27 to 357 s each on 16 vCPUs (Intel Xeon)."]}